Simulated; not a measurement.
{"formula": "La3AlTiSe7", "space_group": "P6_3", "property": "magnetic ground state among collinear orders", "method": {"name": "r²SCAN+rVV10", "program": "dft", "known_error": "On insulators without a U in our tests, it told rightly whether a magnet has a net moment or is an antiferromagnet in 124 of 135, missed measured ordered moments by 0.4 μB on average, and gave an order to 9 of 22 that really have none. Its competing phases and elements may have used any of our builds. Put on one zero, their energies agreed within 0.13 meV per atom in nine of ten, but about one magnetic run in fifty ended in another state."}, "notes": ["The moments are spins alone, and a site's is that within a sphere whose radius is about 0.4 of its atom's shortest bond."], "caution": "Some of these results are doubtful; see the notes after them.", "structure": {"cell": {"a": 10.405, "c": 6.571}, "sites": [["La", "6c", 0.1603, 0.3776, 0], ["Al", "2b", "1/3", "2/3", 0.419], ["Ti", "2a", 0, 0, 0.3238], ["Se", "2b", "1/3", "2/3", 0.7788], ["Se", "6c", 0.0897, 0.5639, 0.2805], ["Se", "6c", 0.1016, 0.2351, 0.5757]], "relaxed_in": "r²SCAN+rVV10", "starting_structure": "a guess, made by putting other elements into another crystal's structure, and relaxing or resizing it with learned potentials"}, "values": {"magnetic_order": "ferromagnetic", "kind_of_order_is_decided_in_this_method": false, "net_moment_μB_per_formula_unit": 2.0, "magnetisation_T": 0.076, "site_moments_μB": {"La": 0.04, "Ti": 1.32}, "list_of_orders_from_another_structure_or_filling": [{"order": "parallel spins", "energy_meV_per_magnetic_atom": 0}, {"order": "spins opposed in none of the Ti–Ti pairs at 3.29 Å, all at 10.36 Å and none at 10.42 Å", "energy_meV_per_magnetic_atom": 0.1}, {"order": "spins opposed in none of the Ti–Ti pairs at 3.29 Å, none at 10.36 Å and all at 10.42 Å", "energy_meV_per_magnetic_atom": 0.1}, {"order": "spins opposed in half of the Ti–Ti pairs at 3.29 Å, all at 10.36 Å and all at 10.42 Å", "energy_meV_per_magnetic_atom": 28}, {"order": "spins opposed in all of the Ti–Ti pairs at 3.29 Å, none at 10.36 Å and none at 10.42 Å", "energy_meV_per_magnetic_atom": 62}]}, "ground_state": {"method": "r²SCAN+rVV10", "program": "dft", "energy_above_hull_meV_per_atom": 0}, "notes_on_the_results": {"notes": ["By their coarse meshes of k-points, the list's energies can be several meV off.", "The runs in the list of orders had another structure, spin state or filling of the orbitals than the ground state, so their energies don't measure the coupling of its spins.", "The crystal's relaxation began in space group P3 with 24 atoms in the primitive cell, and ended within 0.03 Å of the higher symmetry of space group P6_3.", "The magnetic order is undecided, since the lowest states are too close to rank with confidence. One of them has opposed spins and no net moment, and the values are for another.", "This is the lowest state found from 16 collinear starts. The list's distances and energies, per Ti, are from rougher runs with fewer k-points, on one structure close to the final one. With the two compared states relaxed and with the full k-points, the best other state (spins opposed in none of the pairs at 3.29 Å, none at 10.36 Å and all at 10.42 Å) lies 0.1 meV per Ti higher.", "The starting structure's symmetry leaves electrons in a partly filled degenerate level, so strains that split it were tried too, and led to this state.", "Parallel spins gain 22 meV per Ti on leaving the crystal's symmetry, under which the electrons share a degenerate level's orbitals equally. That comes from filling some of those orbitals rather than others, together with the distortion, and mostly from the filling if the atoms hardly move.", "A distortion to a lower symmetry strains the crystal by up to 0.5% and shifts atoms by up to 0.05 Å, which is averaged out in the structure that is given. Before that averaging, Ti has 6 Se (2 at 2.67, 3 at 2.69 and 1 at 2.70 Å).", "Calculated moments can open a gap as narrow as this crystal's in one that is really a metal, as r²SCAN's do in TaSe₂, though a real gap may also be wider."]}}